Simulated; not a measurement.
{"formula": "RaCaBr4", "space_group": "P2/c", "property": "effective masses", "method": {"name": "r²SCAN+rVV10 without spin–orbit coupling or phonons, as the bare bands' conductivity masses, averaged over each edge's carriers at 300 K", "program": "The DFT code and BoltzTraP2 26.3.1"}, "notes": ["A carrier's mass is the harmonic mean over directions.", "The distance to the next band is the least at one k-point, among the states within 0.1 eV of the edge.", "Spin–orbit coupling on its heavy atoms can change the masses markedly.", "Values are capped at 50 mₑ. A heavier mass is only rough, and the interpolation's noise can make it far too light.", "The remaining notes are on the crystal's structure and ground state.", "Nearly all the compounds of Ra from which the hull is built are copies of like elements' compounds, so a missing competing phase is likelier than usual.", "The gap of a halide in r²SCAN+rVV10 is typically 25 to 35% too narrow, by our tests.", "With spin–orbit coupling a gap in r²SCAN+rVV10 is usually too narrow, so it needn't be nearer the real one than the gap without."], "caution": "Some of these results are doubtful; see the notes after them.", "values": {"electron_mass_mₑ": 0.35, "electron_masses_by_direction_mₑ": {"at 7° from the normal to the ab plane": 0.35, "across that direction": 0.36}, "electron_density_of_states_mass_mₑ": 0.35, "effective_density_of_conduction_states_at_300_K_per_cm3": 5.1e+18, "conduction_bottom_at": "Γ", "distance_to_the_next_conduction_band_eV": 0.54, "hole_mass_mₑ": 3.8, "hole_masses_by_direction_mₑ": {"at 8° from [101]": 2.1, "at 10° from [10−1]": 3.2, "along b": "over 50"}, "hole_density_of_states_mass_mₑ": 5.5, "effective_density_of_valence_states_at_300_K_per_cm3": 3.2e+20, "valence_top_at": "Γ", "distance_to_the_next_valence_band_eV": 0.0}, "structure": {"cell": {"a": 7.437, "b": 7.703, "c": 7.717, "beta": 100.35}, "sites": [["Ra", "2e", 0, 0.2321, 0.25], ["Ca", "2f", 0.5, 0.6678, 0.25], ["Br", "4g", 0.2595, 0.4399, 0.9917], ["Br", "4g", 0.2582, 0.0677, 0.6027]], "relaxed_in": "r²SCAN+rVV10", "starting_structure": "a guess, made by putting other elements into another crystal's structure, with its cell estimated from like compounds, by learned potentials and a fit to DFT's volumes"}, "ground_state": {"method": "r²SCAN+rVV10", "program": "dft", "energy_above_hull_meV_per_atom": 31, "magnetic_order": "none"}, "notes_on_the_results": {"notes": ["Holes, whose edge lies at Γ: 2.13 mₑ at 8° from [101], 3.24 at 10° from [10−1] and 63 along b, with a harmonic mean of 3.78. Their density-of-states mass, with all bands and valleys, is 5.47 mₑ. At the edge's own wavevector, the next band lies 0.05 eV lower. Among the states within 0.1 eV of the edge, that vertical distance falls to zero."], "on_the_method": {"known_error": "We have no test on bands as narrow as its holes', whose masses depend strongly on the functional, and whose real carriers often hop as small polarons, while in our tests the electrons' masses of 12 semiconductors were 8% off HSE06's."}}, "run_times": {"this_property": ["r²SCAN+rVV10 single point with band energies, 6 runs (12 atoms, 3×3×3 k-mesh): from 18 s (bands at 44 k-points) to 63 s (bands at 320 k-points) on 16 vCPUs (Intel Xeon), summing to 4.4 min.", "BoltzTraP2, band interpolation and Boltzmann transport (12 atoms, 7 bands, 624 irreducible k-points): 17 s on 4 vCPUs (AMD EPYC).", "Together these used 72 vCPU-minutes."]}}